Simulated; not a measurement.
{"capacitor": "A film of wurtzite Al₀.₆₇Sc₀.₃₃N (0001), 8 cation planes thick, at the polar bulk's lattice, between Mo(110) electrodes, polarised upwards, with one N moved from the film's outermost layer into the electrode at the bottom face", "model": "It's a periodic stack at 0 K, which starts as one domain with abrupt, coherent interfaces, though the search may move their outermost anions. One slab of the electrode joins the film's top to the next image's bottom, which shorts the capacitor. The cell's area is 82.9 Å², each plane has 9 of the film's cations, and the electrodes are strained onto it. The alloy is one ordered arrangement, with the same composition in every layer, and its rarer cations in zigzag chains of neighbours across the film, so its gap can differ from a random alloy's. Unless a change is named, the film starts stoichiometric, in whole bilayers. Polarisation is counted from the flat, layered form's, so it points to the metal-polar face.", "method": "Plane-wave PAW DFT in VASP 6.6.1 at 520 eV, with 3 irreducible k-points, Gaussian smearing of 0.15 eV and no spin. For each face the learned potential PET-MAD proposed structures, from a basin-hopping search of the registry and the outermost atoms' places, at one orientation of the electrode. Where it found several low ones, they were ranked by three DFT steps each, in a film of 6 cation planes whose middle was held as in the bulk. The whole stack's atoms and its third cell vector were then relaxed in r²SCAN+rVV10, with PET-MAD proposing the steps. Every other method is a single point on that structure. In that relaxed stack PET-MAD tried 9 anions to take and 24 places for the atom. After three DFT steps its best starts had 0.00 eV and 0.35 eV over the one that was relaxed in r²SCAN+rVV10, as a neutral cell. The defect repeats every 83 Å² (1.2×10¹⁴ cm⁻²), with its nearest image 5.6 Å away. A defect can trade electrons with the electrodes, and a charged one is then a sheet of charge, which can cost more than a dilute one would. No atom enters or leaves the cell. Where atoms took each other's sites, the defect is given where it ended. The emptied site is carried with the cation planes beside it. The bands' shifts are those of the electrostatic potential at the cations. A barrier is the distance from the Fermi level to the film's band edge, extrapolated to its outermost cations along the straight line of the electrostatic potential at its middle's atoms, whose slope is the field. In a polar (001) fluorite that line is fitted with a tail from each face, which falls to 31% a plane, so its field is the one that the middle would have without the faces' distortions. r²SCAN+rVV10's edges are those of a crystal that repeats the film's middle, on a Γ-centred mesh and without spin–orbit coupling. A layer's offset is null where it lacks a fifth or more of the bulk's anions.", "known_errors": "These energies have no measured values to be checked against. Faces of nearly the same energy can have very different barriers, and the search can miss a lower one. Between HfO₂, Hf₀.₅Zr₀.₅O₂ and ZrO₂ on one electrode, beyond the usual shift between those films, 30% of the barriers differed by over 0.25 eV (14% of their mean), and the worst by 2.5 eV, which can reverse the change on switching. So such a difference may come from the face that was found, and not from the film or electrode.", "numerical_checks": "The relaxation took 7 DFT points, and left a largest force of 0.021 eV/Å. A single point with spin ended with no moment over 0.05 µB.", "the_film's_bulk": {"lattice": "stress-free", "atoms_in_its_cell": 12, "that_cell's_r²SCAN+rVV10_edges_A": [5.636, 5.657, 4.96], "angles_deg": [90.0, 90.0, 119.9], "gaps_eV": {"r²SCAN+rVV10": 3.28, "PBEsol": 2.8, "LDA": 2.75, "RPBE": 2.94, "TASK": 3.93, "HSE06": 4.2}, "the_polar_phase's_r²SCAN+rVV10_polarisation_across_the_film_uC_per_cm2": 106.3, "its_PBEsol_optical_permittivity": 5.7}, "the_electrodes": {"crystal": "bcc Mo", "face": "Mo(110)", "r²SCAN+rVV10_bulk_a_b_c_A": [3.14, 3.14, 3.14], "principal_strains_to_fit_the_film_percent": [3.6, -4.3], "atomic_planes": 5, "atoms_in_its_first_plane": {"Mo": 12}}, "energy_to_make_it_eV": {"r²SCAN+rVV10": 1.6, "PBEsol": 1.16, "LDA": 1.09, "RPBE": 1.54, "the_methods_agree_in_sign": "yes", "PBEsol_on_a_finer_k-mesh": 1.13}, "without_the_defect": {"outcome": "It stays polar, with 103% of the bulk's polarisation across its middle.", "r²SCAN+rVV10_barriers_at_the_bottom_and_top_eV": {"for_electrons": [1.06, 1.43], "for_holes": [2.29, 1.92]}, "r²SCAN+rVV10_upward_field_MV_per_cm": 2.1}, "r²SCAN+rVV10_surroundings": {"the_emptied_site": {"height_above_the_bottom_cation_plane_A": -0.68, "its_nearest_atoms_before_A": "Al 1.91; Al 1.95; Sc 2.13; Mo 2.26; Mo 2.32; Mo 2.98", "and_after_A": "Al 1.81; Mo 1.86; Sc 2.01; Al 2.09; Mo 2.59; Mo 2.91; N 2.95"}, "the_moved_or_added_atom": {"height_above_the_bottom_cation_plane_A": -3.56, "its_nearest_atoms_A": "Mo 2.00; Mo 2.09; Mo 2.10; Mo 2.11; Mo 2.15; Mo 2.18", "Bader_charge_e": -1.34, "depth_past_the_electrode's_first_plane_of_metal_A": 1.06}, "electrons_that_the_electrode's_own_atoms_gain_at_the_bottom_and_top_by_Bader": [-0.21, -0.02], "cation_planes_from_the_bottom": {"height_A": [0.0, 2.47, 4.95, 7.45, 9.93, 12.42, 14.9, 17.42], "cations'_offset_above_their_layer's_anions_A": [0.5, 0.51, 0.51, 0.52, 0.52, 0.52, 0.51, 0.54], "that_offset_in_the_bulk_A": [0.5, 0.5, 0.5, 0.5, 0.5, 0.5, 0.5, 0.5], "states_at_the_Fermi_level_per_eV_and_cation": [0.046, 0.0052, 0.00056, 9.7e-05, 0.00025, 0.0013, 0.011, 0.053], "cations'_mean_Bader_charge_e": [2.07, 2.23, 2.23, 2.22, 2.23, 2.23, 2.22, 2.04], "that_offset_without_the_defect_A": [0.54, 0.51, 0.52, 0.52, 0.52, 0.52, 0.52, 0.55], "the_defect's_shift_of_the_bands_against_the_Fermi_level_eV": [-0.04, 0.03, 0.06, 0.05, 0.03, 0.02, 0.0, 0.0]}}, "r²SCAN+rVV10_structure": {"formula": "Sc24N72Al48Mo60", "cell_A": [[5.636, 0.0, 0.0], [-2.818, 14.715, 0.0], [-3.084, -0.325, 31.408]], "only_these_atoms_are_printed": "those within 4.5 Å of the defect", "the_emptied_site_x_y_z_A": [1.65, 12.92, -0.68], "atoms_x_y_z_A": "Mo -2.09 12.58 -7.03; Mo -0.20 10.11 -7.02; Mo 2.61 10.12 -7.00; Mo -1.05 11.44 -4.94; Mo 2.59 13.79 -4.82; Mo 0.65 8.84 -4.80; Mo 2.66 6.41 -4.76; Mo -0.19 13.79 -4.76; Mo 1.65 11.31 -4.75; Mo 3.49 8.90 -4.74; N 3.23 10.63 -3.56; Mo -0.45 10.30 -2.73; Mo 4.39 0.37 -2.62; Mo 1.72 7.49 -2.60; Mo -2.22 12.54 -2.54; Mo 1.60 0.12 -2.49; Mo -1.22 7.73 -2.45; Mo 0.82 12.61 -2.32; Mo 2.02 9.81 -2.20; N -1.16 11.55 -0.89; N 4.22 1.83 -0.85; N -1.24 7.94 -0.41; N 1.62 0.06 -0.12; N 1.87 9.75 -0.10; Sc 2.41 14.68 -0.09; Al 2.60 11.51 -0.09; Al -0.33 13.12 -0.06; Sc -0.28 9.74 -0.04; Al 2.46 1.68 0.01; N 2.73 11.70 1.77; N -0.13 12.90 1.80; N 5.18 0.01 2.10; Sc 1.66 0.00 2.29; Sc 1.75 9.82 2.31; Al -1.17 11.50 2.48; Al 1.61 13.04 2.48"}, "notes_on_the_results": {"doubts": ["At one face or both, the electrode's atoms moved by a median of up to 0.8 Å against the film, so the energy includes its sliding or rearranging."]}, "run_times": ["r²SCAN+rVV10 relaxation of the film's bulk crystal in VASP (12 atoms): 1,844 s on 32 vCPUs (AMD EPYC).", "r²SCAN+rVV10, PBEsol, LDA, RPBE, TASK band edges of the film's bulk crystal in VASP (12 atoms): 82 s on 32 vCPUs (Intel Xeon).", "HSE06 band edges of the film's bulk crystal in VASP (12 atoms): 927 s on 32 vCPUs (AMD EPYC).", "r²SCAN+rVV10 Berry phases and PBEsol optical permittivity of the film's bulk crystal in VASP (12 atoms): 672 s on 32 vCPUs (AMD EPYC).", "r²SCAN+rVV10 relaxation of an electrode's bulk crystal in VASP (2 atoms): 164 s on 16 vCPUs (AMD EPYC).", "search for an interface's structure with the learned potential PET-MAD, 2 runs (132 atoms): 606 to 781 s each on 32 vCPUs (AMD EPYC).", "first relaxation of a capacitor with the learned potential PET-MAD, 8 runs (168 to 204 atoms): 15 to 27 s each on 8 vCPUs (AMD EPYC).", "r²SCAN+rVV10 relaxation of a capacitor in VASP, with steps from PET-MAD, 12 runs (168 to 204 atoms): 2,495 to 7,796 s each on 32 vCPUs (AMD EPYC, Intel Xeon).", "search for a defect's site with the learned potential PET-MAD (204 atoms): 141 s on 32 vCPUs (Intel Xeon).", "r²SCAN+rVV10 single point of a capacitor in VASP, with Bader charges by critic2, 2 runs (204 atoms): 1,691 to 1,816 s each on 32 vCPUs (AMD EPYC, Intel Xeon).", "PBEsol, LDA, RPBE single points of a capacitor in VASP, 2 runs (204 atoms): 2,003 to 2,180 s each on 32 vCPUs (AMD EPYC, Intel Xeon).", "PBEsol single point of a capacitor in VASP, 2 runs (204 atoms): 1,101 to 1,733 s each on 32 vCPUs (AMD EPYC, Intel Xeon).", "r²SCAN+rVV10 single point of a capacitor with spin in VASP, 2 runs (204 atoms): 2,960 to 3,009 s each on 32 vCPUs (Intel Xeon).", "TASK single point of a capacitor in VASP (204 atoms): 3,376 s on 32 vCPUs (AMD EPYC).", "r²SCAN+rVV10 band edges and Berry phase of a crystal that repeats the film's middle in VASP (12 atoms): 150 s on 32 vCPUs (AMD EPYC)."]}